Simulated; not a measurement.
{"property": "local vibrational modes of a defect", "host": "wurtzite AlN", "formula": "AlN", "defect": "Si on a site of Al paired with Y on a site of Al", "symbol": "Si_Al–Y_Al", "charge": "-1", "space_group_of_the_host": "P6_3mc", "series": ["Local modes of Si on a site of Al paired with another defect, in wurtzite AlN", "Local modes of Si_Al–Y_Al in wurtzite AlN, by charge", "Local modes of Si_Al–Y_Al(-1) across hosts"], "method": "Every value is calculated by DFT, and not measured, in the plane-wave PAW program VASP 6.6.1, and is in the meta-GGA r²SCAN unless it's under another method's name. The cell has 72 sites, on the lattice of r²SCAN in our DFT code, with one mean-value k-point, a cutoff of 500 eV and the PAW files Al, N_GW_new, Si and Y_sv. Its charge has a uniform background, and its forces no correction for that. Each run began with a rough one in PBEsol, from neutral atoms, whose mismatch in charge can set off a BRMIX warning there. The form and spin that it starts from were the lowest at this charge in HSE06, in a search of many sites, shapes and spins in our DFT code, on an earlier build, in which this charge is stable for some Fermi levels. That leaves out states whose carrier spreads into the host's bands. Such a search misses a lower form in about 4% of cases. r²SCAN relaxed that start, and moved the light atom (Si#1) by ±0.02 Å along three axes. The other force constants began as the perfect supercell's in r²SCAN, with guessed springs for new bonds. Those that a local mode needs were then calculated, by further moves along it, until at least 95% of it lay along calculated moves. That analysis is by our own code. To compare methods, the screened hybrid HSE06 and the GGAs PBEsol and RPBE were each set to relax the defect in that cell, and to move one light atom there along its stiffest axis. All keep that one lattice. Each method's own would change its values. There is no dispersion term, spin–orbit coupling, temperature or zero-point expansion of the lattice.", "lab_check": "For modes of heavier atoms, r²SCAN passed a check against 45 measured lines in semiconductors, with none in an oxide. It found no mode for one. Its harmonic values of the rest were 2.0% off on average and 9% at worst, and its changes between defects in one host were 8% off, with the right sign in 269 of the 270 that were over 3%. HSE06 was about 2% off, and PBEsol and RPBE 3 to 4% too low. Over both H and heavier atoms, 45 isotope shifts were 4.6% off. Most of the measured lines were read in abstracts, reviews and tables, and no mode in a gap of the host's bands was among them.", "known_error": "In 95 defects in oxides, nitrides and other crystals with wide gaps, a cell of about twice this size changed local modes by 0.5% on average and 2.6% at most, but for one that relaxed otherwise. A 2×2×2 k-mesh changed those of about 120 defects by 0.2% on average and 3% at most. Harder PAW files at 950 eV changed 115 defects' modes by 0.5% on average and 7% at most. Moving every atom changed three defects' by at most 0.2%. A mode near a band's edge can count as local in one cell and not in another, and one can be missed if it's weakly localised, above all in a gap, or if it lies mostly on a displaced neighbour. Under 1,000 cm⁻¹ HSE06's values, which come from its forces, are now and then rough. ", "definitions": "A local mode here lies outside the perfect crystal's phonon bands (over 1% above their top, or in a gap and 2.5% clear of them), and has at least 30% of its kinetic energy on the light atoms and their neighbours. The defect's other atoms may have modes of their own, which are given apart, and only where they were calculated and lie over 2% above the bands. The point group is that of the atoms within about 3 Å of the defect, to 0.05 Å. Modes that it makes degenerate are given as one, at their mean, since the cell's shape and its k-points can split them, and can lower the point group too. Wavenumbers are harmonic unless they're called anharmonic, and are for each element's commonest isotope. Whether a mode shows in infrared absorption or Raman scattering isn't calculated. A light atom's force constants and own wavenumbers are with every other atom held, along its three principal axes, and aren't lines of a spectrum. Its quartiles are those of the wavenumbers among which its kinetic energy along that axis is shared once all atoms move. Inside the host's bands these are rough, since they rest mostly on the perfect crystal's force constants, and are no sharp lines. A small v is a vacancy.", "notes": ["PBEsol has no values, as by our test it relaxed to another structure, or put the unpaired electrons elsewhere."], "structure_in_r²SCAN": {"shape": "One Si lies 0.45 Å from a 4-fold site of Al, with 4 N at 1.80 to 2.23 Å and 1 Al at 2.58 Å. One Y lies on a 4-fold site of Al, with 5 N at 2.16 to 2.94 Å and 1 Si at 2.72 Å. Those two atoms are 2.72 Å apart.", "point_group": "C1", "atoms_Å": {"Si#1": "0.000 0.000 0.000", "N#2": "1.579 -0.115 -0.851", "N#3": "-1.616 -0.335 -0.786", "N#4": "0.011 0.463 1.789", "N#5": "-0.010 2.133 -0.661", "Al#6": "-1.417 -2.155 -0.075", "Y#7": "1.514 -2.254 -0.180"}, "largest_force_left_eV/Å": 0.006}, "electrons_in_r²SCAN": {"net_spin_μB": 0, "least_gap_within_one_spin_at_the_k_point_eV": 1.84, "energies_of_other_net_spins_above_it_unrelaxed_eV": {"2 μB": 1.57}}, "top_of_the_host's_phonon_bands_in_r²SCAN": "898 cm⁻¹, from the force constants of a perfect cell of 160 sites. Those lack the long-range field of the longest longitudinal optical waves, which may lie higher, or in a gap. Without that field a gap among the optical bands can also close, and a mode in it then isn't listed.", "local_modes": "In r²SCAN none was found about Si#1, whose motion is shared among the host's own modes, or only weakly localised.", "light_atoms_in_r²SCAN": [{"atom": "Si#1", "neighbours_Å": {"N#2": 1.798, "N#3": 1.828, "N#4": 1.848, "N#5": 2.233, "Al#6": 2.58}, "principal_axes": [{"axis": "-0.93 0.17 0.33", "force_constant_eV/Å²": 28.3, "own_wavenumber_cm⁻¹": 525, "quartiles_cm⁻¹": [340, 500, 550]}, {"axis": "0.37 0.33 0.87", "force_constant_eV/Å²": 22.8, "own_wavenumber_cm⁻¹": 471, "quartiles_cm⁻¹": [290, 400, 550]}, {"axis": "-0.04 -0.93 0.37", "force_constant_eV/Å²": 12.2, "own_wavenumber_cm⁻¹": 345, "quartiles_cm⁻¹": [110, 280, 410]}]}], "own_wavenumber_of_Si#1_along_its_stiffest_axis": {"by_method_cm⁻¹": {"r²SCAN": 525, "HSE06": 530, "RPBE": 508}, "methods'_range_as_%_of_their_mean": 4.4}, "bonds_by_method_Å": {"mean from Si#1 to N#2, N#3 and N#4": {"r²SCAN": 1.824, "HSE06": 1.822, "RPBE": 1.836}}, "host_crystal": {"primitive_cell_Å": ["3.1071 0.0000 0.0000", "-1.5536 2.6908 0.0000", "0.0000 0.0000 4.9789"], "supercell_matrices": {"72 sites": [[-3, -1, -1], [3, 1, -1], [0, -3, 1]]}}, "run_times": ["r²SCAN relaxation, force constants and local modes, in VASP, in the small cell (72 atoms): 1,918 s on 16 vCPUs (AMD EPYC).", "HSE06 relaxation and displacements, in VASP, in the small cell (72 atoms): 672 s on 16 vCPUs (AMD EPYC).", "PBEsol relaxation and displacements, in VASP, in the small cell (72 atoms): 161 s on 16 vCPUs (AMD EPYC).", "RPBE relaxation and displacements, in VASP, in the small cell (72 atoms): 228 s on 16 vCPUs (AMD EPYC).", "r²SCAN single point at another spin, in VASP, in the small cell (72 atoms): 149 s on 16 vCPUs (AMD EPYC)."]}